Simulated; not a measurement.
{"material": "P6₃/mmc YCuO₂(10-10) on Cm ScAl₃N₄(010) [wurtzite (11-20)]", "family": "junctions of semiconductors and insulators", "design": {"substrate": "ScAl3N4", "film": "YCuO2", "fit": 1}, "method": "One abrupt interface between two stoichiometric slabs in vacuum, at 0 K, with the film strained to the substrate. Indices are on the axes of each space group's standard setting. Each crystal was relaxed beforehand in r²SCAN+rVV10 in VASP. The learned potential PET-MAD ranked its faces and endings, and with D3 chose the arrangement, and but for magnetic metals and some other magnets set the film's thinning and inner displacements and each slab's far face, which DFT holds as they are. r²SCAN+rVV10 in our DFT code (PAW, 480 eV, dipole correction) relaxed up to 6 Å on each side of the interface, and the same atoms of each slab alone, for up to three pairs of endings. The values are those of the pair with the highest work of separation less the cost of its two cuts, which is the potential's less what the bare slabs gain in DFT. Band edges are those of the unstrained bulk crystals in HSE06, plus any spin–orbit shift from r²SCAN in VASP, lined up by the atoms' potentials in each slab's middle, and followed to the interface along any field there.", "check_against_measurements": {"summary": "The valence offsets were compared with published measurements on 103 pairs, whatever face was measured, and the conduction offsets on 40, many of them derived from measured gaps. They were 0.91 and 0.93 eV off (root mean square). Half of the valence offsets were within 0.38 eV, but 19 missed by over 1 eV, and the worst by 3.9 eV. Sorted afterwards, those with a face that is said to be made neutral by a partly filled plane, or with a warning of a field, did no better than predicting no change, and those with a gap of over 6 eV were about 1.2 eV off. The work and the dipole are unchecked. About a fifth of the library was added after this comparison: most of its magnets, ordered alloys and semimetals, every crystal of over 24 atoms, and those with Pr, Nd or a noble gas.", "properties": {"valence offset": {"bar": "missed, with a mean error in a change of 0.92 eV, against a bar of 0.35 and 1.76 for predicting no change", "least_change_taken_as_resolved": "0.95 eV"}, "conduction offset": {"bar": "missed, with a mean error in a change of 0.70 eV, against a bar of 0.35 and 1.42 for predicting no change", "least_change_taken_as_resolved": "0.95 eV"}}}, "known_limit": "Our DFT code often warns that a k-mesh, which is shifted off Γ, lacks the crystal's symmetry. For 107 bulk crystals with that warning, the HSE06 gaps were within 0.1 eV of VASP's. Its effect on the slabs is untested.", "warnings": ["ScAl₃N₄ is a small ordered cell, which stands for a crystal whose mixed atoms are usually disordered. Its gap and band edges may differ from a random one's by a few tenths of an eV.", "Nothing tests how far the two crystals would react in time, or whether this interface could be grown. Other faces, endings or oxygen contents can give very different values."], "caution": "Some of these results are doubtful; see the notes after them.", "substrate": {"formula": "ScAl3N4", "space_group": "Cm", "lattice_lengths_A": [11.554, 3.202, 5.592], "face": "(010)", "cells_in_the_ending": 1, "outer_planes_before_relaxing": "ScAl₃N₄, ScAl₃N₄ at 1.6 Å", "on_the_relaxed_bare_face": "each element's outermost atom lies at a depth of 0.0 Å for Sc, 0.1 Å for N and 0.4 Å for Al", "hse06_gap_eV": 5.04, "r2scan_rvv10_gap_without_spin_orbit_coupling_eV": 4.23, "spin_orbit_coupling_included": false, "bare_ionisation_energy_eV": 6.02, "bare_electron_affinity_eV": 0.98}, "film": {"formula": "YCuO2", "space_group": "P6_3/mmc", "lattice_lengths_A": [3.519, 3.519, 11.347], "face": "(10-10)", "cells_in_the_ending": 1, "outer_planes_before_relaxing": "CuO₂, Y₂ at 1.0 Å, CuO₂ at 2.0 Å", "on_the_relaxed_bare_face": "each element's outermost atom lies at a depth of 0.0 Å for O, 0.0 Å for Cu and 1.0 Å for Y", "note": "The lattice lengths are the unstrained crystal's, and the bare levels the strained film's.", "hse06_gap_eV": 3.93, "r2scan_rvv10_gap_without_spin_orbit_coupling_eV": 2.94, "spin_orbit_coupling_included": true, "bare_ionisation_energy_eV": 6.04, "bare_electron_affinity_eV": 2.11}, "fit": "3 cells of YCuO₂(10-10) on 2 of ScAl₃N₄(010), with [1-210] along [101], in 113.1 Å² and 336 atoms; the film is strained by −1.4% and −4.2% in the plane and +2.2% along its normal", "values": {"valence_offset_eV": 0.05, "conduction_offset_eV": -1.06, "work_of_separation_J_per_m2": 1.69, "shortest_distance_across_A": 1.76, "interface_dipole_eV": 0.07, "alignment": "between types I and II, as the two valence edges are nearly level"}, "standard_errors": {}, "definitions": {"valence_offset_eV": "The film's valence edge less the substrate's.", "conduction_offset_eV": "The film's conduction edge less the substrate's.", "work_of_separation_J_per_m2": "The energy to part the interface into two relaxed slabs, with the film still strained.", "shortest_distance_across_A": "The shortest distance between an atom of the substrate and one of the film.", "interface_dipole_eV": "How far joining raises the film's levels against the substrate's, from where a common vacuum level puts them."}, "search": ["the learned potential PET-MAD, with D3's dispersion, relaxed 32 placings, and has a work of separation of 1.82 J/m² for this one", "ScAl₃N₄ ends, before relaxing and in one cell of its face, in ScAl₃N₄, ScAl₃N₄ at 1.6 Å", "YCuO₂ ends, before relaxing and in one cell of its face, in CuO₂, Y₂ at 1.0 Å, CuO₂ at 2.0 Å", "ScAl₃N₄'s indices are on its ordered cell's axes, and its (010) is the (11-20) face of its parent wurtzite"], "other_endings": [], "bonding": "shortest distance across 1.76 Å (O–Al, the film's atom first); contacts within 1.17 times their covalent radii and 0.7 Å of both atoms' shortest: O–Al 4.4 per nm² at 1.76–1.84 Å, Cu–N 1.8 per nm² at 1.90–1.92 Å, O–Sc 0.9 per nm² at 2.11 Å, Y–N 5.3 per nm² at 2.41–3.01 Å, Cu–Sc 1.8 per nm² at 2.81–3.44 Å, Y–Al 0.9 per nm² at 3.57 Å", "structure": {"cell_A": [[0.0, 10.111, 0.0], [-11.184, 0.0, 0.0], [0.0, 0.0, 50.4]], "symbols": "Sc Al Al Al N N N N Sc Al Al Al N N N N Sc Al Al Al N N N N Sc Al Al Al N N N N Sc Al Al Al N N N N Sc Al Al Al N N N N Sc Al Al Al N N N N Sc Al Al Al N N N N Sc Al Al Al N N N N Sc Al Al Al N N N N Sc Al Al Al N N N N Sc Al Al Al N N N N Sc Al Al Al N N N N Sc Al Al Al N N N N Sc Al Al Al N N N N Sc Al Al Al N N N N Sc Al Al Al N N N N Sc Al Al Al N N N N Sc Al Al Al N N N N Sc Al Al Al N N N N Sc Al Al Al N N N N Sc Al Al Al N N N N Sc Al Al Al N N N N Sc Al Al Al N N N N Cu O O Y Y Cu O O Cu O O Y Y Cu O O Cu O O Y Y Cu O O Cu O O Y Y Cu O O Cu O O Y Y Cu O O Cu O O Y Y Cu O O Cu O O Y Y Cu O O Cu O O Y Y Cu O O Cu O O Y Y Cu O O Cu O O Y Y Cu O O Cu O O Y Y Cu O O Cu O O Y Y Cu O O Cu O O Y Y Cu O O Cu O O Y Y Cu O O Cu O O Y Y Cu O O Cu O O Y Y Cu O O Cu O O Y Y Cu O O Cu O O Y Y Cu O O", "substrate_atoms": 192, "positions_from_the_learned_potential_A": [[-2.88, 4.99, 6.92], [-1.11, 2.71, 7.5], [-2.58, 0.13, 7.37], [-1.18, 7.66, 7.41], [-0.95, 4.47, 7.2], [-2.73, 1.93, 7.29], [-1.04, 9.41, 7.0], [-2.81, 6.93, 7.28], [-5.57, 10.06, 8.6], [-3.72, 7.6, 8.74], [-5.61, 5.1, 8.69], [-3.76, 2.55, 8.74], [-3.59, 9.51, 8.73], [-5.59, 7.06, 8.75], [-3.86, 4.41, 8.62], [-5.59, 2.03, 8.79], [-2.82, 5.04, 10.27], [-0.91, 2.62, 10.38], [-2.75, 0.04, 10.34], [-0.96, 7.6, 10.37], [-0.82, 4.52, 10.34], [-2.77, 2.01, 10.35], [-1.01, 9.48, 10.27], [-2.81, 7.12, 10.36], [-5.59, 10.11, 11.93], [-3.69, 7.68, 11.93], [-5.56, 5.11, 11.93], [-3.73, 2.54, 11.93], [-3.59, 9.58, 11.93], [-5.55, 7.07, 11.93], [-3.83, 4.41, 11.93], [-5.59, 2.08, 11.93], [-2.79, 5.05, 13.53], [-0.89, 2.63, 13.53], [-2.76, 0.05, 13.53], [-0.93, 7.6, 13.53], [-0.8, 4.53, 13.53], [-2.76, 2.01, 13.53], [-1.04, 9.47, 13.53], [-2.79, 7.13, 13.53], [-5.59, 10.11, 15.13], [-3.69, 7.68, 15.13], [-5.56, 5.11, 15.13], [-3.73, 2.54, 15.13], [-3.59, 9.58, 15.13], [-5.55, 7.07, 15.13], [-3.83, 4.41, 15.13], [-5.59, 2.08, 15.13], [-2.79, 5.05, 16.73], [-0.89, 2.63, 16.73], [-2.76, 0.05, 16.73], [-0.93, 7.6, 16.73], [-0.8, 4.53, 16.73], [-2.76, 2.01, 16.73], [-1.04, 9.47, 16.73], [-2.79, 7.13, 16.73], [-5.59, 10.11, 18.33], [-3.69, 7.68, 18.33], [-5.56, 5.11, 18.33], [-3.73, 2.54, 18.33], [-3.59, 9.58, 18.33], [-5.55, 7.07, 18.33], [-3.83, 4.41, 18.33], [-5.59, 2.08, 18.33], [-2.82, 5.02, 20.0], [-0.91, 2.62, 19.9], [-2.77, 0.05, 19.93], [-0.96, 7.6, 19.91], [-0.82, 4.52, 19.89], [-2.78, 2.02, 19.93], [-1.04, 9.47, 19.94], [-2.8, 7.1, 19.91], [-5.59, 10.1, 21.57], [-3.7, 7.63, 21.49], [-5.57, 5.09, 21.57], [-3.76, 2.58, 21.52], [-3.6, 9.54, 21.5], [-5.58, 7.05, 21.5], [-3.82, 4.44, 21.7], [-5.61, 2.07, 21.5], [-2.8, 4.96, 23.47], [-0.93, 2.57, 23.05], [-2.82, 0.07, 23.11], [-1.02, 7.59, 23.1], [-0.83, 4.47, 22.98], [-2.79, 2.02, 23.07], [-1.07, 9.47, 23.26], [-2.81, 7.04, 23.09], [-5.75, 9.99, 24.83], [-3.85, 7.74, 24.46], [-5.67, 5.17, 24.71], [-3.86, 2.4, 24.61], [-3.78, 9.6, 24.58], [-5.59, 7.03, 24.57], [-4.07, 4.28, 25.06], [-5.63, 1.89, 24.55], [-8.47, 4.99, 6.92], [-6.7, 2.71, 7.5], [-8.17, 0.13, 7.37], [-6.78, 7.66, 7.41], [-6.54, 4.47, 7.2], [-8.33, 1.93, 7.29], [-6.63, 9.41, 7.0], [-8.4, 6.93, 7.28], [-11.16, 10.06, 8.6], [-9.32, 7.6, 8.74], [-0.02, 5.1, 8.69], [-9.35, 2.55, 8.74], [-9.18, 9.51, 8.73], [-11.18, 7.06, 8.75], [-9.46, 4.41, 8.62], [-11.18, 2.03, 8.79], [-8.41, 5.04, 10.27], [-6.5, 2.62, 10.38], [-8.34, 0.04, 10.34], [-6.55, 7.6, 10.37], [-6.41, 4.52, 10.34], [-8.36, 2.01, 10.35], [-6.6, 9.48, 10.27], [-8.4, 7.12, 10.36], [-11.18, 10.11, 11.93], [-9.28, 7.68, 11.93], [-11.15, 5.11, 11.93], [-9.32, 2.54, 11.93], [-9.19, 9.58, 11.93], [-11.14, 7.07, 11.93], [-9.43, 4.41, 11.93], [-11.18, 2.08, 11.93], [-8.39, 5.05, 13.53], [-6.48, 2.63, 13.53], [-8.35, 0.05, 13.53], [-6.53, 7.6, 13.53], [-6.39, 4.53, 13.53], [-8.35, 2.01, 13.53], [-6.63, 9.47, 13.53], [-8.39, 7.13, 13.53], [-11.18, 10.11, 15.13], [-9.28, 7.68, 15.13], [-11.15, 5.11, 15.13], [-9.32, 2.54, 15.13], [-9.19, 9.58, 15.13], [-11.14, 7.07, 15.13], [-9.43, 4.41, 15.13], [-11.18, 2.08, 15.13], [-8.39, 5.05, 16.73], [-6.48, 2.63, 16.73], [-8.35, 0.05, 16.73], [-6.53, 7.6, 16.73], [-6.39, 4.53, 16.73], [-8.35, 2.01, 16.73], [-6.63, 9.47, 16.73], [-8.39, 7.13, 16.73], [-11.18, 10.11, 18.33], [-9.28, 7.68, 18.33], [-11.15, 5.11, 18.33], [-9.32, 2.54, 18.33], [-9.19, 9.58, 18.33], [-11.14, 7.07, 18.33], [-9.43, 4.41, 18.33], [-11.18, 2.08, 18.33], [-8.37, 5.04, 19.95], [-6.48, 2.62, 19.91], [-8.35, 0.05, 19.93], [-6.53, 7.6, 19.92], [-6.38, 4.52, 19.94], [-8.36, 2.01, 19.9], [-6.62, 9.47, 19.95], [-8.38, 7.12, 19.9], [-0.03, 10.08, 21.58], [-9.31, 7.65, 21.44], [-11.16, 5.1, 21.46], [-9.36, 2.55, 21.45], [-9.23, 9.54, 21.51], [-11.18, 7.08, 21.5], [-9.42, 4.43, 21.57], [-0.01, 2.04, 21.47], [-8.46, 4.97, 23.29], [-6.55, 2.58, 23.08], [-8.41, 0.06, 23.1], [-6.58, 7.58, 23.08], [-6.47, 4.49, 23.13], [-8.42, 1.99, 22.99], [-6.71, 9.45, 23.14], [-8.43, 7.05, 23.06], [-0.07, 10.03, 24.91], [-9.58, 7.78, 24.26], [-11.17, 5.15, 24.51], [-9.48, 2.47, 24.5], [-9.3, 9.52, 24.69], [-0.0, 7.05, 24.64], [-9.57, 4.32, 24.95], [-0.08, 1.94, 24.65], [-10.69, 6.79, 43.46], [-1.3, 6.79, 43.47], [-8.88, 6.78, 43.48], [-2.12, 8.48, 42.43], [-8.07, 8.46, 42.43], [-5.1, 0.04, 41.33], [-3.31, 0.05, 41.42], [-6.89, 0.03, 41.42], [-10.69, 8.47, 40.37], [-1.29, 8.48, 40.38], [-8.9, 8.46, 40.38], [-2.34, 6.79, 39.35], [-7.85, 6.77, 39.35], [-5.09, 8.47, 38.28], [-3.31, 8.48, 38.27], [-6.88, 8.46, 38.27], [-10.68, 6.79, 37.29], [-1.29, 6.78, 37.3], [-8.9, 6.79, 37.3], [-2.3, 8.47, 36.23], [-7.89, 8.47, 36.23], [-5.09, 0.04, 35.17], [-3.31, 0.06, 35.16], [-6.88, 0.03, 35.16], [-10.68, 8.47, 34.17], [-1.29, 8.46, 34.18], [-8.9, 8.48, 34.18], [-2.3, 6.79, 33.11], [-7.89, 6.78, 33.11], [-5.09, 8.47, 32.05], [-3.31, 8.48, 32.04], [-6.88, 8.46, 32.04], [-10.69, 6.72, 31.03], [-1.3, 6.74, 31.05], [-8.9, 6.8, 31.07], [-2.24, 8.44, 29.97], [-7.93, 8.51, 30.01], [-5.3, 0.03, 29.01], [-3.52, 10.01, 28.98], [-7.08, 0.14, 28.94], [-10.68, 8.56, 28.0], [-1.26, 8.57, 27.8], [-8.91, 8.36, 27.93], [-1.61, 6.51, 26.9], [-7.46, 6.9, 26.96], [-5.01, 7.99, 26.64], [-3.24, 7.58, 26.15], [-6.58, 9.0, 26.47], [-10.69, 0.05, 43.46], [-1.3, 0.05, 43.47], [-8.88, 0.04, 43.48], [-2.12, 1.74, 42.43], [-8.07, 1.72, 42.43], [-5.1, 3.41, 41.33], [-3.31, 3.42, 41.42], [-6.89, 3.4, 41.42], [-10.69, 1.73, 40.37], [-1.29, 1.74, 40.38], [-8.9, 1.72, 40.38], [-2.34, 0.05, 39.35], [-7.85, 0.03, 39.35], [-5.09, 1.73, 38.28], [-3.31, 1.74, 38.27], [-6.88, 1.72, 38.27], [-10.68, 0.04, 37.29], [-1.29, 0.04, 37.3], [-8.9, 0.05, 37.3], [-2.3, 1.73, 36.23], [-7.89, 1.73, 36.23], [-5.09, 3.41, 35.17], [-3.31, 3.43, 35.16], [-6.88, 3.4, 35.16], [-10.68, 1.73, 34.17], [-1.29, 1.72, 34.18], [-8.9, 1.74, 34.18], [-2.3, 0.04, 33.11], [-7.89, 0.04, 33.11], [-5.09, 1.73, 32.05], [-3.31, 1.74, 32.04], [-6.88, 1.72, 32.04], [-10.74, 0.08, 31.03], [-1.35, 0.07, 31.0], [-8.95, 0.04, 31.12], [-2.48, 1.7, 29.92], [-7.96, 1.79, 30.07], [-5.26, 3.34, 28.84], [-3.46, 3.45, 28.75], [-7.05, 3.44, 28.85], [-10.84, 1.28, 28.37], [-1.4, 1.27, 28.02], [-9.16, 1.84, 28.25], [-2.85, 9.92, 26.87], [-8.28, 0.17, 26.96], [-5.88, 2.98, 26.07], [-2.91, 1.8, 25.98], [-8.36, 1.92, 25.74], [-10.69, 3.42, 43.46], [-1.3, 3.42, 43.47], [-8.88, 3.41, 43.48], [-2.12, 5.11, 42.43], [-8.07, 5.09, 42.43], [-5.1, 6.78, 41.33], [-3.31, 6.79, 41.42], [-6.89, 6.77, 41.42], [-10.69, 5.1, 40.37], [-1.29, 5.11, 40.38], [-8.9, 5.09, 40.38], [-2.34, 3.42, 39.35], [-7.85, 3.4, 39.35], [-5.09, 5.1, 38.28], [-3.31, 5.11, 38.27], [-6.88, 5.09, 38.27], [-10.68, 3.41, 37.29], [-1.29, 3.41, 37.3], [-8.9, 3.42, 37.3], [-2.3, 5.1, 36.23], [-7.89, 5.1, 36.23], [-5.09, 6.78, 35.17], [-3.31, 6.8, 35.16], [-6.88, 6.77, 35.16], [-10.68, 5.1, 34.17], [-1.29, 5.09, 34.18], [-8.9, 5.11, 34.18], [-2.3, 3.42, 33.11], [-7.89, 3.41, 33.11], [-5.09, 5.1, 32.05], [-3.31, 5.11, 32.04], [-6.88, 5.09, 32.04], [-10.73, 3.44, 31.07], [-1.34, 3.31, 31.02], [-8.93, 3.53, 31.1], [-2.34, 5.02, 29.99], [-7.79, 5.16, 30.04], [-4.88, 6.81, 28.87], [-3.08, 6.71, 28.8], [-6.67, 6.89, 29.0], [-10.57, 5.22, 28.43], [-1.07, 4.7, 28.19], [-8.84, 5.54, 28.09], [-1.2, 2.96, 26.54], [-8.44, 3.67, 26.98], [-3.85, 4.1, 26.93], [-1.41, 4.85, 25.51], [-6.77, 4.9, 26.15]], "relaxed_positions_A": [[-2.88, 4.99, 6.92], [-1.11, 2.71, 7.5], [-2.58, 0.13, 7.37], [-1.18, 7.66, 7.41], [-0.95, 4.47, 7.2], [-2.73, 1.93, 7.29], [-1.04, 9.41, 7.0], [-2.81, 6.93, 7.28], [-5.57, 10.06, 8.6], [-3.72, 7.6, 8.74], [-5.61, 5.1, 8.69], [-3.76, 2.55, 8.74], [-3.59, 9.51, 8.73], [-5.59, 7.06, 8.75], [-3.86, 4.41, 8.62], [-5.59, 2.03, 8.79], [-2.82, 5.04, 10.27], [-0.91, 2.62, 10.38], [-2.75, 0.04, 10.34], [-0.96, 7.6, 10.37], [-0.82, 4.52, 10.34], [-2.77, 2.01, 10.35], [-1.01, 9.48, 10.27], [-2.81, 7.12, 10.36], [-5.59, 10.11, 11.93], [-3.69, 7.68, 11.93], [-5.56, 5.11, 11.93], [-3.73, 2.54, 11.93], [-3.59, 9.58, 11.93], [-5.55, 7.07, 11.93], [-3.83, 4.41, 11.93], [-5.59, 2.08, 11.93], [-2.79, 5.05, 13.53], [-0.89, 2.63, 13.53], [-2.76, 0.05, 13.53], [-0.93, 7.6, 13.53], [-0.8, 4.53, 13.53], [-2.76, 2.01, 13.53], [-1.04, 9.47, 13.53], [-2.79, 7.13, 13.53], [-5.59, 10.11, 15.13], [-3.69, 7.68, 15.13], [-5.56, 5.11, 15.13], [-3.73, 2.54, 15.13], [-3.59, 9.58, 15.13], [-5.55, 7.07, 15.13], [-3.83, 4.41, 15.13], [-5.59, 2.08, 15.13], [-2.79, 5.05, 16.73], [-0.89, 2.63, 16.73], [-2.76, 0.05, 16.73], [-0.93, 7.6, 16.73], [-0.8, 4.53, 16.73], [-2.76, 2.01, 16.73], [-1.04, 9.47, 16.73], [-2.79, 7.13, 16.73], [-5.59, 10.11, 18.33], [-3.69, 7.68, 18.33], [-5.56, 5.11, 18.33], [-3.73, 2.54, 18.33], [-3.59, 9.58, 18.33], [-5.55, 7.07, 18.33], [-3.83, 4.41, 18.33], [-5.59, 2.08, 18.33], [-2.83, 5.02, 20.01], [-0.91, 2.62, 19.91], [-2.77, 0.06, 19.93], [-0.96, 7.6, 19.91], [-0.82, 4.52, 19.89], [-2.78, 2.03, 19.93], [-1.04, 9.48, 19.95], [-2.8, 7.1, 19.92], [-5.59, 10.09, 21.6], [-3.71, 7.63, 21.5], [-5.57, 5.1, 21.58], [-3.77, 2.58, 21.53], [-3.59, 9.54, 21.51], [-5.58, 7.07, 21.51], [-3.83, 4.45, 21.7], [-5.61, 2.05, 21.5], [-2.8, 4.95, 23.48], [-0.93, 2.58, 23.05], [-2.82, 0.07, 23.12], [-1.03, 7.58, 23.11], [-0.83, 4.47, 22.98], [-2.78, 2.02, 23.07], [-1.08, 9.46, 23.27], [-2.83, 7.04, 23.11], [-5.77, 10.0, 24.85], [-3.87, 7.75, 24.49], [-5.67, 5.18, 24.72], [-3.85, 2.39, 24.62], [-3.8, 9.61, 24.57], [-5.61, 7.02, 24.6], [-4.07, 4.27, 25.07], [-5.62, 1.88, 24.54], [-8.47, 4.99, 6.92], [-6.7, 2.71, 7.5], [-8.17, 0.13, 7.37], [-6.78, 7.66, 7.41], [-6.54, 4.47, 7.2], [-8.33, 1.93, 7.29], [-6.63, 9.41, 7.0], [-8.4, 6.93, 7.28], [-11.16, 10.06, 8.6], [-9.32, 7.6, 8.74], [-0.02, 5.1, 8.69], [-9.35, 2.55, 8.74], [-9.18, 9.51, 8.73], [-11.18, 7.06, 8.75], [-9.46, 4.41, 8.62], [-11.18, 2.03, 8.79], [-8.41, 5.04, 10.27], [-6.5, 2.62, 10.38], [-8.34, 0.04, 10.34], [-6.55, 7.6, 10.37], [-6.41, 4.52, 10.34], [-8.36, 2.01, 10.35], [-6.6, 9.48, 10.27], [-8.4, 7.12, 10.36], [-11.18, 10.11, 11.93], [-9.28, 7.68, 11.93], [-11.15, 5.11, 11.93], [-9.32, 2.54, 11.93], [-9.19, 9.58, 11.93], [-11.14, 7.07, 11.93], [-9.43, 4.41, 11.93], [-11.18, 2.08, 11.93], [-8.39, 5.05, 13.53], [-6.48, 2.63, 13.53], [-8.35, 0.05, 13.53], [-6.53, 7.6, 13.53], [-6.39, 4.53, 13.53], [-8.35, 2.01, 13.53], [-6.63, 9.47, 13.53], [-8.39, 7.13, 13.53], [-11.18, 10.11, 15.13], [-9.28, 7.68, 15.13], [-11.15, 5.11, 15.13], [-9.32, 2.54, 15.13], [-9.19, 9.58, 15.13], [-11.14, 7.07, 15.13], [-9.43, 4.41, 15.13], [-11.18, 2.08, 15.13], [-8.39, 5.05, 16.73], [-6.48, 2.63, 16.73], [-8.35, 0.05, 16.73], [-6.53, 7.6, 16.73], [-6.39, 4.53, 16.73], [-8.35, 2.01, 16.73], [-6.63, 9.47, 16.73], [-8.39, 7.13, 16.73], [-11.18, 10.11, 18.33], [-9.28, 7.68, 18.33], [-11.15, 5.11, 18.33], [-9.32, 2.54, 18.33], [-9.19, 9.58, 18.33], [-11.14, 7.07, 18.33], [-9.43, 4.41, 18.33], [-11.18, 2.08, 18.33], [-8.37, 5.03, 19.96], [-6.48, 2.62, 19.92], [-8.35, 0.05, 19.93], [-6.52, 7.61, 19.92], [-6.38, 4.52, 19.94], [-8.36, 2.02, 19.9], [-6.62, 9.48, 19.96], [-8.38, 7.11, 19.9], [-0.03, 10.07, 21.6], [-9.31, 7.64, 21.44], [-11.17, 5.11, 21.47], [-9.36, 2.55, 21.45], [-9.23, 9.54, 21.51], [-11.18, 7.09, 21.51], [-9.43, 4.44, 21.58], [-0.01, 2.03, 21.47], [-8.46, 4.95, 23.31], [-6.54, 2.58, 23.09], [-8.42, 0.06, 23.11], [-6.59, 7.58, 23.1], [-6.48, 4.49, 23.14], [-8.42, 2.0, 23.0], [-6.73, 9.44, 23.16], [-8.44, 7.04, 23.07], [-0.11, 10.02, 24.94], [-9.6, 7.78, 24.26], [-11.19, 5.14, 24.52], [-9.48, 2.45, 24.52], [-9.34, 9.52, 24.69], [-0.02, 7.03, 24.64], [-9.6, 4.3, 24.98], [-0.08, 1.91, 24.64], [-10.67, 6.78, 43.48], [-1.28, 6.79, 43.5], [-8.87, 6.77, 43.5], [-2.1, 8.47, 42.46], [-8.05, 8.46, 42.46], [-5.08, 0.04, 41.35], [-3.29, 0.05, 41.44], [-6.87, 0.03, 41.44], [-10.67, 8.46, 40.39], [-1.27, 8.47, 40.41], [-8.88, 8.45, 40.4], [-2.32, 6.79, 39.37], [-7.83, 6.77, 39.37], [-5.07, 8.46, 38.31], [-3.29, 8.48, 38.3], [-6.86, 8.45, 38.3], [-10.67, 6.78, 37.31], [-1.27, 6.77, 37.32], [-8.88, 6.79, 37.32], [-2.28, 8.47, 36.25], [-7.87, 8.46, 36.25], [-5.07, 0.04, 35.19], [-3.29, 0.05, 35.18], [-6.86, 0.02, 35.18], [-10.67, 8.46, 34.2], [-1.27, 8.46, 34.21], [-8.88, 8.47, 34.21], [-2.28, 6.78, 33.14], [-7.87, 6.78, 33.14], [-5.07, 8.46, 32.07], [-3.29, 8.48, 32.07], [-6.86, 8.45, 32.07], [-10.68, 6.7, 31.01], [-1.28, 6.73, 31.07], [-8.89, 6.79, 31.1], [-2.2, 8.43, 29.98], [-7.93, 8.5, 30.03], [-5.29, -0.02, 29.01], [-3.51, 9.99, 29.03], [-7.07, 0.13, 28.97], [-10.68, 8.54, 27.98], [-1.26, 8.59, 27.76], [-8.91, 8.35, 27.97], [-1.65, 6.5, 26.89], [-7.45, 6.89, 26.97], [-5.0, 8.08, 26.76], [-3.28, 7.62, 26.19], [-6.6, 9.0, 26.52], [-10.67, 0.04, 43.48], [-1.28, 0.04, 43.5], [-8.87, 0.03, 43.5], [-2.1, 1.73, 42.46], [-8.05, 1.71, 42.46], [-5.08, 3.41, 41.35], [-3.29, 3.42, 41.44], [-6.87, 3.4, 41.44], [-10.67, 1.72, 40.39], [-1.27, 1.73, 40.41], [-8.88, 1.71, 40.4], [-2.32, 0.05, 39.37], [-7.83, 0.03, 39.37], [-5.07, 1.72, 38.31], [-3.29, 1.74, 38.3], [-6.86, 1.71, 38.3], [-10.67, 0.04, 37.31], [-1.27, 0.03, 37.32], [-8.88, 0.05, 37.32], [-2.28, 1.72, 36.25], [-7.87, 1.72, 36.25], [-5.07, 3.41, 35.19], [-3.29, 3.42, 35.18], [-6.86, 3.39, 35.18], [-10.67, 1.72, 34.2], [-1.27, 1.72, 34.21], [-8.88, 1.73, 34.21], [-2.28, 0.04, 33.14], [-7.87, 0.04, 33.14], [-5.07, 1.72, 32.07], [-3.29, 1.74, 32.07], [-6.86, 1.71, 32.07], [-10.73, 0.09, 31.01], [-1.33, 0.07, 31.03], [-8.94, 0.04, 31.15], [-2.49, 1.7, 29.94], [-7.95, 1.79, 30.09], [-5.26, 3.34, 28.83], [-3.46, 3.43, 28.77], [-7.05, 3.43, 28.88], [-10.84, 1.25, 28.43], [-1.4, 1.27, 28.05], [-9.17, 1.83, 28.28], [-2.87, 9.94, 26.89], [-8.3, 0.16, 26.98], [-5.91, 2.96, 26.1], [-2.86, 1.8, 25.97], [-8.36, 1.9, 25.75], [-10.67, 3.41, 43.48], [-1.28, 3.42, 43.5], [-8.87, 3.4, 43.5], [-2.1, 5.1, 42.46], [-8.05, 5.09, 42.46], [-5.08, 6.78, 41.35], [-3.29, 6.79, 41.44], [-6.87, 6.77, 41.44], [-10.67, 5.09, 40.39], [-1.27, 5.1, 40.41], [-8.88, 5.08, 40.4], [-2.32, 3.42, 39.37], [-7.83, 3.4, 39.37], [-5.07, 5.09, 38.31], [-3.29, 5.11, 38.3], [-6.86, 5.08, 38.3], [-10.67, 3.41, 37.31], [-1.27, 3.4, 37.32], [-8.88, 3.42, 37.32], [-2.28, 5.1, 36.25], [-7.87, 5.09, 36.25], [-5.07, 6.78, 35.19], [-3.29, 6.79, 35.18], [-6.86, 6.77, 35.18], [-10.67, 5.09, 34.2], [-1.27, 5.09, 34.21], [-8.88, 5.1, 34.21], [-2.28, 3.41, 33.14], [-7.87, 3.41, 33.14], [-5.07, 5.09, 32.07], [-3.29, 5.11, 32.07], [-6.86, 5.08, 32.07], [-10.72, 3.44, 31.05], [-1.33, 3.3, 31.04], [-8.92, 3.52, 31.14], [-2.34, 5.01, 30.0], [-7.78, 5.16, 30.05], [-4.86, 6.8, 28.92], [-3.06, 6.71, 28.83], [-6.66, 6.88, 29.03], [-10.56, 5.24, 28.44], [-1.06, 4.71, 28.21], [-8.83, 5.55, 28.11], [-1.15, 2.95, 26.57], [-8.45, 3.66, 26.99], [-3.84, 4.03, 26.94], [-1.42, 4.82, 25.52], [-6.77, 4.88, 26.16]], "largest_force_eV_per_A": 0.013}, "notes_on_the_results": {"warnings": ["In the slab of YCuO₂, the elements' potentials have shifted from the bulk's by amounts that differ by 0.33 eV, and their mean places its edges.", "The joined cell has rearranged, moving an atom of Cu in YCuO₂ by 2.0 Å, and another search could end elsewhere.", "The crystals have begun to react or mix, and the values include that. These atoms have lost at least half of their shortest bonds to their own crystal, and are bonded to the other: 2 Cu of YCuO₂ (from O to N) and 3 O of YCuO₂ (from Cu to Al)."]}, "run_times": ["structure search with the learned potential PET-MAD and D3 (336 atoms): 1,656 s on 16 vCPUs (AMD EPYC).", "r²SCAN+rVV10 potentials and edges of a bulk crystal in our DFT code, 2 runs (8 atoms): 4 to 6 s each on 16 vCPUs (AMD EPYC).", "HSE06 band edges of a bulk crystal in our DFT code, 2 runs (8 atoms): 8 to 12 s each on 16 vCPUs (AMD EPYC).", "r²SCAN+rVV10 relaxation of a slab in our DFT code, 3 runs (144 to 336 atoms): 148 to 3,436 s each on 16 vCPUs (AMD EPYC, Intel Xeon).", "r²SCAN+rVV10 single point of a slab in our DFT code, 3 runs (144 to 336 atoms): 65 to 575 s each on 16 vCPUs (AMD EPYC, Intel Xeon)."]}